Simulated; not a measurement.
{"formula": "YPt3B", "space_group": "P4mm", "property": "orbital make-up of the electronic states", "method": {"name": "r²SCAN, with Löwdin's projections of the states", "program": "our DFT code", "known_error": "In our tests on 61 crystals, our DFT code and VASP agreed within 0.05 eV on a centre and 1 point on a share nine times in ten, but another choice of orbitals often changes a share by 10 to 60% of itself, and typically moves a centre by 0.1 eV, or by 0.3 for an early metal's d and 0.7 for a metal's p."}, "notes": ["Our DFT code projects the states on free atoms' orbitals, made orthogonal by Löwdin's method, and our own script averages over energy, so counts and shares are approximate.", "A shell's centre is the mean energy of the middle 80% of its filled states, over all its element's atoms, and its marks are the means around their 10% and 90% points. Its count includes its share of the bonds, so a formally empty shell has one too.", "Energies are from the Fermi level, and states are counted down to −12 eV, or −17 for Y 4d and B 2p. A shell may have gaps between its marks, so its centre is a mean and needn't be a level. Weight in a distant band can pull a mark far out, and the centre too.", "Densities of states are of both spins, and are converged to about 5%, except beside narrow peaks and in dips. Those at the Fermi level are averaged over about 0.1 eV, so beside a steep edge they take in its tail.", "The rest of the states lies in shells that aren't named, such as most elements' outer s, or in no orbital, as between the atoms. Most metals' empty p shells aren't projected on, so their neighbours' counts and shares take in part of that weight.", "The d shell of Y is wide enough to take in part of the neighbours' states, so its weight in the filled states and at the Fermi level can be too high.", "These states are calculated without spin–orbit coupling, which would split Pt 5d."], "structure": {"cell": {"a": 3.957, "c": 5.049}, "sites": [["Y", "1a", 0, 0, 0], ["Pt", "1b", 0.5, 0.5, 0.1251], ["Pt", "2c", 0.5, 0, 0.5245], ["B", "1b", 0.5, 0.5, 0.7179]], "relaxed_in": "r²SCAN", "starting_structure": "a guess, made by putting other elements into another crystal's structure, and relaxing or resizing it with learned potentials"}, "values": {"filled_shells": {"Y 4d": {"electrons_per_atom": 1.9, "centre_eV": -3.68, "lower_mark_eV": -6.9, "upper_mark_eV": -1.0}, "Pt 5d": {"electrons_per_atom": 8.9, "centre_eV": -3.85, "lower_mark_eV": -6.2, "upper_mark_eV": -1.8}, "B 2p": {"electrons_per_atom": 2.6, "centre_eV": -4.79, "lower_mark_eV": -7.2, "upper_mark_eV": -1.2}}, "states_at_the_fermi_level_per_eV_per_atom": 0.17, "mean_states_per_eV_per_atom_in_ranges_from_the_fermi_level": {"−1.5 to 0 eV": 0.36, "−0.3 to 0 eV": 0.16, "0 to 0.3 eV": 0.16, "0 to 1.5 eV": 0.41}, "shares_at_the_fermi_level_percent": {"Pt 5d": 32, "Y 4d": 23, "B 2p": 15, "the rest": 31}, "states_at_the_fermi_level_per_eV_per_atom_of_its_element": {"Y 4d": 0.19, "Pt 5d": 0.087, "B 2p": 0.12}}, "ground_state": {"method": "r²SCAN", "program": "our DFT code", "energy_above_hull_meV_per_atom": 0, "magnetic_order": "none"}, "notes_on_the_results": {"notes": ["Within 1.5 eV of the Fermi level the density of states, per eV and atom and averaged over about 0.1 eV, is highest (0.77) at +1.45 eV. Within 1.5 eV of the Fermi level it is lowest (0.16) at +0.05 eV."]}, "run_times": {"this_property": ["Our DFT code, r²SCAN single point with density of states (5 atoms, 567 k-points, 3,757-point k-mesh for the density of states): 29 s on 4 vCPUs (AMD EPYC)."]}}